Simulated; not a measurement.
{"series": "Adsorption of N2 on monoclinic HfO₂(-111)", "what_changes": "how the surface is ended", "about": "These values are gathered from the members' own records, and the series may have further members that aren't given here. A pair of members is compared in the methods that have both. The methods disagree on it if two put it in opposite orders, each by more than any stated margin, and it's otherwise too close to tell if one is within that margin. Signs are counted likewise. A percentage is null where the mean size is within the margin. Agreement between methods doesn't show that they're right.", "quantities": [{"quantity": "adsorption energy, in eV", "methods_and_checks": ["Plane-wave PAW DFT, with one adsorbate in a periodic slab's cell. A learned potential proposed the poses, r²SCAN+rVV10 relaxed the best, and the other functionals took its lowest structure, which they relaxed again on metals and left as it was elsewhere, so another form may be lower in them. Each value is for the lowest structure found in which the adsorbate stays whole, counted from the clean slab and the free adsorbate, and is negative for binding. A member that reacted in every start, or in effect in its lowest structure, is missing. Reactions weren't searched for and no barrier was calculated, so a member with no remark on a lower product may be only metastable too. Members can also differ in their cell, as each one's coverage shows, and unlike surfaces in their slab's thickness and in how fully they're ended."], "members": [{"member": "bare monoclinic HfO₂(-111)", "note": "0.8 per nm²; N bonded to the surface's Hf at 2.53 Å", "r²SCAN+rVV10": -0.4, "rev-vdW-DF2": -0.32, "RPBE-D3": -0.23, "HSE06-D3": -0.36, "ωB97M-V": -0.37}, {"member": "chlorinated monoclinic HfO₂(-111), with 2.3 terminal Cl and 6.9 bridging Cl per nm²", "note": "0.8 per nm²; no bond to the surface; its class is unchecked against measurements", "r²SCAN+rVV10": -0.12, "rev-vdW-DF2": -0.11, "RPBE-D3": -0.13, "HSE06-D3": -0.15, "ωB97M-V": -0.14}, {"member": "fluorinated monoclinic HfO₂(-111), with 18.3 F per nm²", "note": "0.8 per nm²; N partly bonded to the surface's Hf at 2.93 Å; counted from a metastable form of the clean slab; its class is unchecked against measurements", "r²SCAN+rVV10": -0.22, "rev-vdW-DF2": -0.13, "RPBE-D3": -0.05, "HSE06-D3": -0.21, "ωB97M-V": -0.23}, {"member": "hydroxylated monoclinic HfO₂(-111), with 2.3 terminal OH and 2.3 bridging OH per nm²", "note": "0.8 per nm²; N bonded to the surface's Hf at 2.56 Å; its class is unchecked against measurements", "r²SCAN+rVV10": -0.39, "rev-vdW-DF2": -0.3, "RPBE-D3": -0.23, "HSE06-D3": -0.36, "ωB97M-V": -0.38}, {"member": "hydroxylated monoclinic HfO₂(-111), with 2.3 terminal OH, 2.3 bridging OH and 2.3 H₂O per nm²", "note": "0.8 per nm²; N bonded to the surface's Hf at 2.60 Å; its class is unchecked against measurements", "r²SCAN+rVV10": -0.3, "rev-vdW-DF2": -0.22, "RPBE-D3": -0.15, "HSE06-D3": -0.27, "ωB97M-V": -0.27}], "agreement": {"margin": 0.05, "all methods": {"on_each_member's_sign": {"agree": 4, "disagree": 0, "too_close_to_tell": 1}, "on_each_pair's_order": {"agree": 6, "disagree": 1, "too_close_to_tell": 3}}, "rev-vdW-DF2 against r²SCAN+rVV10": {"on_each_member's_sign": {"agree": 5, "disagree": 0}, "on_each_pair's_order": {"agree": 8, "disagree": 0, "too_close_to_tell": 2}, "mean_difference": 0.07, "mean_absolute_difference_as_percent_of_the_mean_size": 24.5, "mean_absolute_difference_in_changes_between_members_as_percent_of_their_mean_size": 23.3}, "RPBE-D3 against r²SCAN+rVV10": {"on_each_member's_sign": {"agree": 4, "disagree": 0, "too_close_to_tell": 1}, "on_each_pair's_order": {"agree": 7, "disagree": 1, "too_close_to_tell": 2}, "mean_difference": 0.128, "mean_absolute_difference_as_percent_of_the_mean_size": 46.2, "mean_absolute_difference_in_changes_between_members_as_percent_of_their_mean_size": 52.1}, "HSE06-D3 against r²SCAN+rVV10": {"on_each_member's_sign": {"agree": 5, "disagree": 0}, "on_each_pair's_order": {"agree": 9, "disagree": 0, "too_close_to_tell": 1}, "mean_difference": 0.016, "mean_absolute_difference_as_percent_of_the_mean_size": 9.8, "mean_absolute_difference_in_changes_between_members_as_percent_of_their_mean_size": 21.9}, "ωB97M-V against r²SCAN+rVV10": {"on_each_member's_sign": {"agree": 5, "disagree": 0}, "on_each_pair's_order": {"agree": 8, "disagree": 0, "too_close_to_tell": 2}, "mean_difference": 0.008, "mean_absolute_difference_as_percent_of_the_mean_size": 7.0, "mean_absolute_difference_in_changes_between_members_as_percent_of_their_mean_size": 19.2}}}]}